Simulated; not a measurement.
{"formula": "FrIBr2", "space_group": "R-3m", "property": "band gap", "method": {"name": "HSE06, without phonons or spin–orbit coupling, but for the values that name the coupling", "program": "dft", "known_error": "In our tests on 150 semiconductors to which it gave 1 to 4 eV, HSE06 missed the measured gap by 0.3 eV on average, and was up to about 1 eV too narrow in ionic ones."}, "notes": ["HSE06's band edges were sought on its k-mesh, at points where the ground state's bands lie at or near their edges, and where its own levels pointed to a narrower gap. So a place that symmetry doesn't fix is usually taken from those bands, and is only rough.", "The change that spin–orbit coupling makes to the gap is from HSE06 made self-consistent with it.", "In our tests on 16 gaps under 4 eV, HSE06 with the coupling was 0.2 eV narrower than measured on average, and it can be 1 eV narrower in an ionic crystal.", "Coordinates of k are in the reciprocal axes of the conventional cell.", "The remaining notes are on the crystal's structure and ground state.", "Nearly all the compounds of Fr from which the hull is built are copies of like elements' compounds, so a missing competing phase is likelier than usual."], "values": {"band_gap_eV": 2.8, "gap_type": "indirect", "valence_top_at": "zone-boundary point k = (0, 0.5, 1)", "conduction_bottom_at": "near k = (0, 0, 0.6)", "least_direct_gap_eV": 3.14, "least_direct_gap_at": "near k = (0.03, 0.57, 0.67)", "band_gap_with_spin_orbit_eV": 2.64, "least_direct_gap_with_spin_orbit_eV": 2.93}, "structure": {"cell": {"a": 6.524, "c": 12.875}, "sites": [["Fr", "3a", 0, 0, 0], ["I", "3b", 0, 0, 0.5], ["Br", "6c", 0, 0, 0.2893]], "relaxed_in": "r²SCAN+rVV10", "starting_structure": "a guess, made by putting other elements into another crystal's structure, with its cell estimated from like compounds, by learned potentials and a fit to DFT's volumes"}, "ground_state": {"method": "r²SCAN+rVV10", "program": "dft", "energy_above_hull_meV_per_atom": 0, "band_gap_eV": 2.07, "band_gap_with_spin_orbit_eV": 1.93, "magnetic_order": "none"}, "run_times": {"this_property": ["HSE06 single point with band energies, 2 runs (4 atoms): 10 s (3×3×3 k-mesh, bands at 4 k-points) and 14 s (4×4×4 k-mesh, bands at 2 k-points) on 16 vCPUs (AMD EPYC).", "HSE06+SOC single point with band energies (4 atoms, 3×3×3 k-mesh, bands at 4 k-points): 3.8 min on 16 vCPUs (AMD EPYC).", "Together these used 67 vCPU-minutes."]}}